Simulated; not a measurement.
{"formula": "Ba2NAt", "space_group": "R-3m", "property": "Bader charges", "method": {"name": "r²SCAN+rVV10, with Bader's analysis of the density", "program": "our DFT code", "known_error": "In our tests on over 100 crystals, our DFT code's and VASP's mean charges of an element differed by 0.01 e in the median, and by about 0.3 e at most, in perchlorates, where our DFT code's match a calculation with all the electrons."}, "notes": ["A Bader charge is not an oxidation state: in a salt it's usually smaller, and in an alloy it also counts how the atoms share the space.", "Our own script averages the atoms' charges, and gives any maximum of the density on a bond between two like atoms of a non-metal or metalloid to those atoms.", "The values leave out spin–orbit coupling.", "The remaining notes are on the crystal's structure and ground state.", "Nearly all the compounds of At from which the hull is built are copies of like elements' compounds, so a missing competing phase is likelier than usual.", "Spin–orbit coupling, left out unless a result names it, is strong in At. In our r²SCAN tests it raised four astatides' formation energies by 0.2 eV per At atom, lowered KAtF₄'s by as much, and narrowed the astatides' gaps by up to 0.9 eV.", "The gap in r²SCAN+rVV10 is typically 20 to 30% too narrow, by our tests."], "values": {"mean_charges_e": {"Ba": 1.31, "N": -1.86, "At": -0.76}, "mean_basin_volumes_Å3": {"Ba": 28.5, "N": 22.8, "At": 49.5}}, "structure": {"cell": {"a": 4.206, "c": 25.312}, "sites": [["Ba", "6c", 0, 0, 0.2767], ["N", "3a", 0, 0, 0], ["At", "3b", 0, 0, 0.5]], "relaxed_in": "r²SCAN+rVV10", "starting_structure": "a guess, made by putting other elements into another crystal's structure, with its cell estimated from like compounds, by learned potentials and a fit to DFT's volumes"}, "ground_state": {"method": "r²SCAN+rVV10", "program": "our DFT code", "energy_above_hull_meV_per_atom": 0, "magnetic_order": "none"}, "run_times": {"this_property": ["Our DFT code, r²SCAN+rVV10 single point with Bader charges (4 atoms, 392 k-points): 32 s on 4 vCPUs (Intel Xeon)."]}}